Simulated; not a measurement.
{"material": "Pm-3n Mo₃Ga(110) on Amm2 BaTiO₃(010)", "family": "metals on semiconductors and insulators", "design": {"substrate": "BaTiO3 Amm2", "film": "Mo3Ga", "fit": 1}, "method": "One abrupt interface between two stoichiometric slabs in vacuum, at 0 K, with the film strained to the substrate. Indices are on the axes of each space group's standard setting. Each crystal was relaxed beforehand in r²SCAN+rVV10 in VASP. The learned potential PET-MAD ranked its faces and endings, and with D3 chose the arrangement, and but for magnetic metals and some other magnets set the film's thinning and inner displacements and each slab's far face, which DFT holds as they are. r²SCAN+rVV10 in our DFT code (PAW, 480 eV, dipole correction) relaxed up to 6 Å on each side of the interface, and the same atoms of each slab alone, for up to three pairs of endings. The values are those of the pair with the highest work of separation less the cost of its two cuts, which is the potential's less what the bare slabs gain in DFT. Band edges are those of the unstrained bulk crystals in HSE06, plus any spin–orbit shift from r²SCAN in VASP, lined up by the atoms' potentials in each slab's middle, and followed to the interface along any field there.", "check_against_measurements": {"summary": "The barriers were compared with published measurements on 249 pairs, whatever face was measured and with a pair's two barriers related by its measured gap, and were 0.45 eV off for electrons and 0.53 for holes (root mean square), with the largest misses on wide gaps. Their differences between two substrates under one metal beat predicting none, though for electrons only narrowly without the gaps of over 5 eV, but those between two metals on one substrate didn't: they were 0.44 eV off against 0.38, though 70% of those measured at 0.2 eV or more had the right sign. The works were compared with those of 62 pairs, mostly from liquid drops on ceramics or glass and then raised by 28% (the median by which the solid metals' calculated surface energies exceed their liquids' measured surface tensions), and were 0.76 J/m² too high on average, most of all on nitrides, SiC and diamond, and their differences were worse than predicting none (1.04 against 0.54 J/m²). The dipole is unchecked. Where two metals' barriers were calculated to differ by 0.65 eV or more, the measured difference was typically a third of that, so a ranking of metals is the calculation's, and may not hold in real contacts. The 25 electron barriers that were calculated at 0.6 eV or less, with 1.5 eV or more for holes, were 0.5 eV too low on average. About a fifth of the library was added after this comparison: most of its magnets, ordered alloys and semimetals, every crystal of over 24 atoms, and those with Pr, Nd or a noble gas. Eleven electron barriers with those metals, seven of them Cr's, were then 0.77 eV off, or 0.43 without Cr on BN, which was 2.2 eV too low. Three more were stopped unfinished.", "properties": {"electron barrier": {"bar": "missed, with an error in a change of substrate of 0.63 eV, against a bar of 0.40 and 1.31 for predicting no change", "least_change_taken_as_resolved": "0.65 eV"}, "hole barrier": {"bar": "missed, with an error in a change of substrate of 0.80 eV, against a bar of 0.40 and 1.71 for predicting no change", "least_change_taken_as_resolved": "0.8 eV"}}, "failed": {"a barrier's change between two metals on one substrate": "an error of 0.44 eV, against a bar of 0.40 and 0.38 for predicting no change", "work of separation": "an error in a change of 1.04 J/m², against a bar of 0.45 and 0.54 for predicting no change"}}, "known_limit": "Against measurements of liquid metals on crystals with a gap, this method's works of separation did worse than predicting no change. They are those of ideal, clean faces, and can be many times the measured ones, above all on diamond, SiC and nitrides.", "warnings": ["Nothing tests how far the two crystals would react in time, or whether this interface could be grown. Other faces, endings or oxygen contents can give very different values."], "caution": "Some of these results are doubtful; see the notes after them.", "substrate": {"formula": "BaTiO3", "space_group": "Amm2", "lattice_lengths_A": [3.972, 5.668, 5.683], "face": "(010)", "cells_in_the_ending": 1, "outer_planes_before_relaxing": "O, BaTiO at 1.4 Å, O₂ at 2.8 Å (the cut goes through a plane of O₂, and leaves it partly filled, with O)", "on_the_relaxed_bare_face": "each element's outermost atom lies at a depth of 0.0 Å for O, 1.0 Å for Ba and 1.0 Å for Ti", "hse06_gap_eV": 3.52, "r2scan_rvv10_gap_without_spin_orbit_coupling_eV": 2.44, "spin_orbit_coupling_included": true, "bare_ionisation_energy_eV": 7.34, "bare_electron_affinity_eV": 3.82}, "film": {"formula": "Mo3Ga", "space_group": "Pm-3n", "lattice_lengths_A": [4.935, 4.935, 4.935], "face": "(110)", "cells_in_the_ending": 1, "outer_planes_before_relaxing": "Mo₂, Mo₂ at 0.9 Å, Mo₂ at 1.7 Å, Ga₂ at 2.6 Å", "on_the_relaxed_bare_face": "each element's outermost atom lies at a depth of 0.0 Å for Mo and 2.6 Å for Ga", "note": "The lattice lengths are the unstrained crystal's, and the bare levels the strained film's.", "bare_work_function_eV": 4.04}, "fit": "2 cells of Mo₃Ga(110) on 3 of BaTiO₃(010), with [1-10] along [10-1], in 67.7 Å² and 169 atoms; the film is strained by −0.3% and −1.4% in the plane and +0.7% along its normal", "values": {"electron_barrier_eV": 0.11, "hole_barrier_eV": 3.4, "work_of_separation_J_per_m2": 2.0, "shortest_distance_across_A": 1.9, "interface_dipole_eV": 0.1}, "standard_errors": {"electron_barrier_eV": 0.2, "hole_barrier_eV": 0.2, "interface_dipole_eV": 0.2}, "definitions": {"electron_barrier_eV": "The substrate's conduction edge less the Fermi level.", "hole_barrier_eV": "The Fermi level less the substrate's valence edge.", "work_of_separation_J_per_m2": "The energy to part the interface into two relaxed slabs, with the film still strained.", "shortest_distance_across_A": "The shortest distance between an atom of the substrate and one of the film.", "interface_dipole_eV": "How far joining raises the film's levels against the substrate's, from where a common vacuum level puts them.", "standard_errors": "Rough allowances for tied endings, a field in a slab, charge in r²SCAN's bands or a semimetal's gap on the k-mesh. They aren't statistical, and leave out the method's own error."}, "search": ["the learned potential PET-MAD, with D3's dispersion, relaxed 32 placings of 3 pairs of endings, and has a work of separation of 2.12 J/m² for this one", "BaTiO₃ ends, before relaxing and in one cell of its face, in O, BaTiO at 1.4 Å, O₂ at 2.8 Å (the cut goes through a plane of O₂, and leaves it partly filled, with O)", "Mo₃Ga ends, before relaxing and in one cell of its face, in Mo₂, Mo₂ at 0.9 Å, Mo₂ at 1.7 Å, Ga₂ at 2.6 Å"], "other_endings": ["in the same DFT with Mo₃Ga ending in Ga, Mo₂ at 0.9 Å, Mo₂ at 1.7 Å, Mo₂ at 2.6 Å (the cut goes through a plane of Ga₂, and leaves it partly filled, with Ga), which ranks 0.52 J/m² behind: electron barrier 0.14 eV, hole barrier 3.38 eV, dipole +0.72 eV and work of separation 1.49 J/m², with a bare work function of 4.68 eV for Mo₃Ga and Mo–O nearest across (its joined cell's furthest atom, of O, moved 2.52 Å; less sure, for charge in r²SCAN's own bands, a rearranged joined cell and a rearranged bare slab)", "in the same DFT with Mo₃Ga ending in Ga₂, Mo₂ at 0.9 Å, Mo₂ at 1.7 Å, Mo₂ at 2.6 Å, which ranks 1.10 J/m² behind: electron barrier 0.14 eV, hole barrier 3.38 eV, dipole +0.65 eV and work of separation 0.94 J/m², with a bare work function of 4.61 eV for Mo₃Ga and Ga–O nearest across (its joined cell's furthest atom, of O, moved 0.78 Å; less sure, for charge in r²SCAN's own bands and a rearranged bare slab)"], "bonding": "shortest distance across 1.90 Å (Mo–O, the film's atom first); contacts within 1.17 times their covalent radii and 0.7 Å of both atoms' shortest: Mo–O 7.4 per nm² at 1.90–2.15 Å, Mo–Ba 1.5 per nm² at 3.78 Å", "structure": {"cell_A": [[3.972, 5.683, 0.0], [-7.943, 5.683, 0.0], [0.0, 0.0, 48.0]], "symbols": "O Ba Ti O O O Ba Ti O O O Ba Ti O O O Ba Ti O O O Ba Ti O O O Ba Ti O O O Ba Ti O O O Ba Ti O O O Ba Ti O O O Ba Ti O O O Ba Ti O O O Ba Ti O O O Ba Ti O O O Ba Ti O O O Ba Ti O O O Ba Ti O O O Ba Ti O O O Ba Ti O O O Ba Ti O O O Ba Ti O O O Ba Ti O O Ga Ga Mo Mo Mo Mo Mo Mo Ga Ga Mo Mo Mo Mo Mo Mo Ga Ga Mo Mo Mo Mo Mo Mo Ga Ga Mo Mo Mo Mo Mo Mo Ga Ga Mo Mo Mo Mo Mo Mo Ga Ga Mo Mo Mo Mo Mo Mo Ga Ga Mo Mo Mo Mo Mo Mo Ga Ga Mo Mo Mo Mo Mo Mo", "substrate_atoms": 105, "positions_from_the_learned_potential_A": [[-1.99, 7.1, 6.95], [-3.97, 5.69, 8.01], [-1.98, 8.31, 8.2], [-3.98, 8.7, 8.11], [-1.99, 7.2, 9.62], [-5.96, 4.43, 9.5], [-3.97, 8.54, 11.0], [-5.95, 5.6, 10.94], [-3.97, 5.75, 10.95], [-5.96, 4.35, 12.36], [-1.99, 7.2, 12.41], [-3.97, 5.69, 13.8], [-1.99, 8.47, 13.8], [-3.97, 8.6, 13.8], [-1.99, 7.2, 15.19], [-5.96, 4.35, 15.24], [-3.97, 8.53, 16.63], [-5.96, 5.62, 16.63], [-3.97, 5.76, 16.63], [-5.96, 4.35, 18.03], [-1.99, 7.2, 18.07], [-3.97, 5.69, 19.47], [-1.99, 8.47, 19.47], [-3.97, 8.6, 19.47], [-1.98, 7.2, 20.92], [-5.94, 4.35, 20.99], [-3.96, 8.6, 22.22], [-5.99, 5.71, 22.28], [-3.93, 5.81, 22.38], [-5.83, 4.39, 23.93], [-1.82, 7.23, 23.99], [-3.97, 5.84, 25.28], [-2.21, 8.65, 25.15], [-4.03, 8.68, 25.14], [-1.64, 7.92, 26.81], [-5.96, 7.1, 6.95], [0.0, 0.01, 8.01], [-5.95, 8.31, 8.2], [-0.0, 3.01, 8.11], [-5.96, 7.2, 9.62], [1.98, 4.43, 9.5], [0.0, 2.85, 11.0], [1.99, 5.6, 10.94], [-0.0, 0.06, 10.95], [1.99, 4.35, 12.36], [-5.96, 7.2, 12.41], [0.0, 0.01, 13.8], [-5.96, 8.47, 13.8], [0.0, 2.92, 13.8], [-5.96, 7.2, 15.19], [1.99, 4.35, 15.24], [0.0, 2.85, 16.63], [1.99, 5.62, 16.63], [0.0, 0.08, 16.63], [1.99, 4.35, 18.03], [-5.96, 7.2, 18.07], [0.0, 0.01, 19.47], [-5.96, 8.47, 19.47], [0.0, 2.92, 19.47], [-5.95, 7.15, 20.89], [2.0, 4.34, 21.0], [-0.01, 2.89, 22.21], [1.91, 5.71, 22.36], [-7.88, 5.75, 22.41], [1.98, 4.44, 23.86], [-5.93, 7.27, 23.62], [-0.05, 0.04, 25.34], [-5.96, 8.49, 24.91], [0.05, 3.02, 25.04], [-6.03, 7.18, 26.26], [1.98, 7.1, 6.95], [0.0, 5.69, 8.01], [-1.98, 2.63, 8.2], [-3.98, 3.01, 8.11], [-1.99, 1.51, 9.62], [-1.99, 4.43, 9.5], [-3.97, 2.85, 11.0], [-1.98, 5.6, 10.94], [-0.0, 5.75, 10.95], [-1.99, 4.35, 12.36], [-1.99, 1.51, 12.41], [0.0, 5.69, 13.8], [-1.99, 2.78, 13.8], [-3.97, 2.92, 13.8], [-1.99, 1.51, 15.19], [-1.99, 4.35, 15.24], [-3.97, 2.85, 16.63], [-1.99, 5.62, 16.63], [-0.0, 5.76, 16.63], [-1.99, 4.35, 18.03], [-1.99, 1.51, 18.07], [0.0, 5.69, 19.47], [-1.99, 2.78, 19.47], [-3.97, 2.92, 19.47], [-1.98, 1.5, 20.89], [-1.99, 4.37, 20.94], [-3.99, 2.88, 22.27], [-2.02, 5.64, 22.29], [0.0, 5.75, 22.35], [-2.04, 4.32, 23.69], [-2.05, 1.57, 23.7], [-0.06, 5.77, 25.44], [-1.73, 2.9, 25.02], [-2.27, 4.22, 26.28], [-2.04, 1.52, 26.31], [0.06, 7.77, 41.05], [-3.87, 6.39, 41.05], [-2.35, 8.59, 40.24], [-1.46, 5.58, 40.24], [-3.89, 4.24, 39.34], [-5.88, 5.66, 39.33], [-3.36, 7.14, 38.53], [-0.46, 7.03, 38.52], [-1.91, 4.95, 37.62], [-1.91, 9.22, 37.62], [-4.39, 5.66, 36.77], [-3.4, 2.82, 36.77], [-1.91, 7.08, 35.9], [-3.9, 8.5, 35.89], [-5.39, 4.24, 35.02], [-2.41, 4.24, 35.02], [0.07, 7.79, 34.14], [-3.9, 6.37, 34.14], [-2.42, 8.49, 33.25], [-1.4, 5.67, 33.27], [-3.91, 4.24, 32.41], [-5.88, 5.65, 32.4], [-3.4, 7.07, 31.5], [-0.43, 7.1, 31.52], [-1.95, 4.96, 30.73], [-1.87, 9.24, 30.65], [-4.39, 5.62, 29.53], [-3.35, 2.85, 29.68], [-1.87, 7.05, 28.72], [-3.92, 8.52, 29.12], [-1.75, 9.69, 28.03], [-2.23, 4.44, 28.17], [-3.91, 10.61, 41.05], [0.1, 3.55, 41.05], [1.62, 5.74, 40.24], [-5.43, 8.42, 40.24], [0.08, 1.4, 39.34], [-1.91, 2.82, 39.33], [0.61, 4.29, 38.53], [-4.43, 9.87, 38.52], [-5.88, 7.79, 37.62], [2.06, 6.37, 37.62], [-0.42, 2.82, 36.77], [-7.37, 5.66, 36.77], [2.06, 4.24, 35.9], [0.08, 5.66, 35.89], [-1.41, 1.4, 35.02], [-6.38, 7.08, 35.02], [-3.9, 10.64, 34.14], [0.08, 3.53, 34.14], [1.55, 5.65, 33.29], [-5.37, 8.52, 33.27], [0.08, 1.4, 32.44], [-1.91, 2.83, 32.41], [0.56, 4.22, 31.55], [-4.36, 9.94, 31.52], [-5.91, 7.76, 30.74], [2.11, 6.39, 30.77], [-0.43, 2.79, 29.67], [-7.37, 5.71, 29.58], [2.07, 4.26, 29.05], [0.08, 5.66, 29.16], [2.17, 6.94, 28.2], [-6.07, 7.29, 28.15]], "relaxed_positions_A": [[-1.99, 7.1, 6.95], [-3.97, 5.69, 8.01], [-1.98, 8.31, 8.2], [-3.98, 8.7, 8.11], [-1.99, 7.2, 9.62], [-5.96, 4.43, 9.5], [-3.97, 8.54, 11.0], [-5.95, 5.6, 10.94], [-3.97, 5.75, 10.95], [-5.96, 4.35, 12.36], [-1.99, 7.2, 12.41], [-3.97, 5.69, 13.8], [-1.99, 8.47, 13.8], [-3.97, 8.6, 13.8], [-1.99, 7.2, 15.19], [-5.96, 4.35, 15.24], [-3.97, 8.53, 16.63], [-5.96, 5.62, 16.63], [-3.97, 5.76, 16.63], [-5.96, 4.35, 18.03], [-1.99, 7.2, 18.07], [-3.97, 5.69, 19.47], [-1.99, 8.47, 19.47], [-3.97, 8.6, 19.47], [-1.99, 7.18, 20.93], [-5.94, 4.34, 20.98], [-3.95, 8.59, 22.25], [-5.95, 5.7, 22.27], [-3.95, 5.81, 22.39], [-5.87, 4.38, 23.93], [-1.78, 7.27, 24.08], [-3.99, 5.81, 25.25], [-2.22, 8.65, 25.23], [-4.05, 8.68, 25.19], [-1.86, 7.84, 26.97], [-5.96, 7.1, 6.95], [0.0, 0.01, 8.01], [-5.95, 8.31, 8.2], [-0.0, 3.01, 8.11], [-5.96, 7.2, 9.62], [1.98, 4.43, 9.5], [0.0, 2.85, 11.0], [1.99, 5.6, 10.94], [-0.0, 0.06, 10.95], [1.99, 4.35, 12.36], [-5.96, 7.2, 12.41], [0.0, 0.01, 13.8], [-5.96, 8.47, 13.8], [0.0, 2.92, 13.8], [-5.96, 7.2, 15.19], [1.99, 4.35, 15.24], [0.0, 2.85, 16.63], [1.99, 5.62, 16.63], [0.0, 0.08, 16.63], [1.99, 4.35, 18.03], [-5.96, 7.2, 18.07], [0.0, 0.01, 19.47], [-5.96, 8.47, 19.47], [0.0, 2.92, 19.47], [-5.95, 7.14, 20.88], [2.0, 4.34, 20.98], [-0.0, 2.88, 22.2], [1.95, 5.71, 22.32], [-7.92, 5.75, 22.4], [1.97, 4.43, 23.86], [-5.94, 7.27, 23.62], [-0.02, 0.05, 25.21], [-5.97, 8.5, 24.92], [0.05, 3.01, 25.03], [-6.09, 7.17, 26.27], [1.98, 7.1, 6.95], [0.0, 5.69, 8.01], [-1.98, 2.63, 8.2], [-3.98, 3.01, 8.11], [-1.99, 1.51, 9.62], [-1.99, 4.43, 9.5], [-3.97, 2.85, 11.0], [-1.98, 5.6, 10.94], [-0.0, 5.75, 10.95], [-1.99, 4.35, 12.36], [-1.99, 1.51, 12.41], [0.0, 5.69, 13.8], [-1.99, 2.78, 13.8], [-3.97, 2.92, 13.8], [-1.99, 1.51, 15.19], [-1.99, 4.35, 15.24], [-3.97, 2.85, 16.63], [-1.99, 5.62, 16.63], [0.0, 5.76, 16.63], [-1.99, 4.35, 18.03], [-1.99, 1.51, 18.07], [0.0, 5.69, 19.47], [-1.99, 2.78, 19.47], [-3.97, 2.92, 19.47], [-1.99, 1.48, 20.89], [-2.0, 4.36, 20.93], [-4.0, 2.87, 22.28], [-1.99, 5.63, 22.27], [-0.03, 5.73, 22.35], [-2.07, 4.31, 23.7], [-2.07, 1.56, 23.68], [-0.06, 5.76, 25.38], [-1.74, 2.88, 25.01], [-2.29, 4.19, 26.27], [-2.0, 1.47, 26.28], [0.2, 7.57, 41.11], [-3.74, 6.2, 41.11], [-2.22, 8.39, 40.3], [-1.33, 5.38, 40.31], [-3.76, 4.04, 39.4], [-5.75, 5.46, 39.39], [-3.23, 6.94, 38.59], [-0.33, 6.84, 38.59], [-1.78, 4.75, 37.69], [-1.78, 9.02, 37.69], [-4.26, 5.46, 36.83], [-3.26, 2.63, 36.83], [-1.78, 6.89, 35.96], [-3.76, 8.31, 35.96], [-5.25, 4.04, 35.08], [-2.28, 4.05, 35.08], [0.2, 7.6, 34.2], [-3.77, 6.18, 34.2], [-2.29, 8.3, 33.31], [-1.28, 5.47, 33.33], [-3.79, 4.05, 32.46], [-5.75, 5.47, 32.44], [-3.28, 6.9, 31.54], [-0.3, 6.9, 31.56], [-1.81, 4.76, 30.78], [-1.75, 9.03, 30.68], [-4.25, 5.47, 29.67], [-3.24, 2.65, 29.74], [-1.77, 6.88, 28.89], [-3.83, 8.34, 29.08], [-1.57, 9.63, 28.07], [-2.19, 4.27, 28.18], [-3.78, 10.41, 41.11], [0.23, 3.35, 41.11], [1.75, 5.55, 40.3], [-5.3, 8.23, 40.31], [0.21, 1.2, 39.4], [-1.77, 2.62, 39.39], [0.74, 4.1, 38.59], [-4.3, 9.68, 38.59], [-5.75, 7.6, 37.69], [2.19, 6.18, 37.69], [-0.29, 2.62, 36.83], [-7.24, 5.47, 36.83], [2.19, 4.04, 35.96], [0.21, 5.46, 35.96], [-1.28, 1.2, 35.08], [-6.25, 6.89, 35.08], [-3.77, 10.44, 34.2], [0.21, 3.33, 34.2], [1.69, 5.46, 33.32], [-5.24, 8.32, 33.32], [0.2, 1.2, 32.48], [-1.79, 2.63, 32.46], [0.7, 4.03, 31.58], [-4.24, 9.74, 31.56], [-5.78, 7.57, 30.76], [2.24, 6.21, 30.77], [-0.29, 2.62, 29.69], [-7.21, 5.47, 29.62], [2.2, 4.09, 29.13], [0.17, 5.44, 29.14], [2.22, 6.86, 28.18], [-6.15, 7.2, 28.16]], "largest_force_eV_per_A": 0.055}, "notes_on_the_results": {"warnings": ["BaTiO₃'s bare levels, and so the dipole, are those of its partly filled plane, and may be far from a real surface's. So may the line-up, where the crystals hardly bond.", "The Fermi level has reached r²SCAN's own conduction band, whose carriers hold it back, so the barriers are less sure. The edges are read just behind the relaxed atoms.", "The joined cell has rearranged, moving an atom of O in BaTiO₃ by 2.4 Å, and another search could end elsewhere.", "Alone, the slab of BaTiO₃ has rearranged, moving an atom of O by 2.8 Å, much as in the joined cell. Its bare levels are that slab's, and the work is measured against it."]}, "run_times": ["structure search with the learned potential PET-MAD and D3 (169 atoms): 325 s on 16 vCPUs (AMD EPYC).", "r²SCAN+rVV10 potentials and edges of a bulk crystal in our DFT code (5 atoms): 17 s on 16 vCPUs (Intel Xeon).", "HSE06 band edges of a bulk crystal in our DFT code (5 atoms): 19 s on 16 vCPUs (Intel Xeon).", "r²SCAN+rVV10 relaxation of a slab in our DFT code, 7 runs (64 to 169 atoms): 61 to 1,789 s each on 16 vCPUs (AMD EPYC).", "r²SCAN+rVV10 single point of a slab in our DFT code, 3 runs (169 atoms): 263 to 452 s each on 60 vCPUs (AMD EPYC, Intel Xeon).", "r²SCAN+rVV10 single point of a slab in our DFT code, 4 runs (64 to 105 atoms): 54 to 141 s each on 16 vCPUs (AMD EPYC)."]}